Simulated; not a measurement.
{"material": "Pnma SrGd₂O₄(001) on Fm-3m SrTe(100)", "family": "junctions of semiconductors and insulators", "design": {"substrate": "SrTe", "film": "SrGd2O4", "fit": 1}, "method": "One abrupt interface between two stoichiometric slabs in vacuum, at 0 K, with the film strained to the substrate. Indices are on the axes of each space group's standard setting. Each crystal was relaxed beforehand in r²SCAN+rVV10 in VASP. The learned potential PET-MAD ranked its faces and endings, and with D3 chose the arrangement, and but for magnetic metals and some other magnets set the film's thinning and inner displacements and each slab's far face, which DFT holds as they are. r²SCAN+rVV10 in our DFT code (PAW, 480 eV, dipole correction) relaxed up to 6 Å on each side of the interface, and the same atoms of each slab alone, for up to three pairs of endings. The values are those of the pair with the highest work of separation less the cost of its two cuts, which is the potential's less what the bare slabs gain in DFT. Band edges are those of the unstrained bulk crystals in HSE06, plus any spin–orbit shift from r²SCAN in VASP, lined up by the atoms' potentials in each slab's middle, and followed to the interface along any field there.", "check_against_measurements": {"summary": "The valence offsets were compared with published measurements on 103 pairs, whatever face was measured, and the conduction offsets on 40, many of them derived from measured gaps. They were 0.91 and 0.93 eV off (root mean square). Half of the valence offsets were within 0.38 eV, but 19 missed by over 1 eV, and the worst by 3.9 eV. Sorted afterwards, those with a face that is said to be made neutral by a partly filled plane, or with a warning of a field, did no better than predicting no change, and those with a gap of over 6 eV were about 1.2 eV off. The work and the dipole are unchecked. About a fifth of the library was added after this comparison: most of its magnets, ordered alloys and semimetals, every crystal of over 24 atoms, and those with Pr, Nd or a noble gas.", "properties": {"valence offset": {"bar": "missed, with a mean error in a change of 0.92 eV, against a bar of 0.35 and 1.76 for predicting no change", "least_change_taken_as_resolved": "0.95 eV"}, "conduction offset": {"bar": "missed, with a mean error in a change of 0.70 eV, against a bar of 0.35 and 1.42 for predicting no change", "least_change_taken_as_resolved": "0.95 eV"}}}, "known_limit": "Where our DFT code holds a lanthanide's 4f shell in the core, it uses pslibrary's PAW files with an added f projector. That projector was set by agreement with VASP, so a repeat in VASP isn't wholly independent. Our DFT code often warns that a k-mesh, which is shifted off Γ, lacks the crystal's symmetry. For 107 bulk crystals with that warning, the HSE06 gaps were within 0.1 eV of VASP's. Its effect on the slabs is untested.", "warnings": ["The 4f electrons of Gd are held in the core, as for a trivalent atom, by pslibrary's PAW files with an added f projector that was set by agreement with VASP.", "Only those faces of SrGd₂O₄ that have small cells were tried, so it may have one of lower energy.", "Nothing tests how far the two crystals would react in time, or whether this interface could be grown. Other faces, endings or oxygen contents can give very different values."], "substrate": {"formula": "SrTe", "space_group": "Fm-3m", "lattice_lengths_A": [6.679, 6.679, 6.679], "face": "(100)", "cells_in_the_ending": 1, "outer_planes_before_relaxing": "SrTe, SrTe at 3.3 Å", "on_the_relaxed_bare_face": "each element's outermost atom lies at a depth of 0.0 Å for Te and 0.1 Å for Sr", "hse06_gap_eV": 2.2, "r2scan_rvv10_gap_without_spin_orbit_coupling_eV": 2.1, "spin_orbit_coupling_included": true, "bare_ionisation_energy_eV": 4.61, "bare_electron_affinity_eV": 2.42}, "film": {"formula": "SrGd2O4", "space_group": "Pnma", "lattice_lengths_A": [10.054, 3.45, 11.98], "face": "(001)", "cells_in_the_ending": 1, "outer_planes_before_relaxing": "O, O at 0.4 Å, Sr at 0.8 Å, Gd₂ at 1.3 Å", "on_the_relaxed_bare_face": "each element's outermost atom lies at a depth of 0.0 Å for O, 0.8 Å for Sr and 0.9 Å for Gd", "note": "The lattice lengths are the unstrained crystal's, and the bare levels the strained film's.", "hse06_gap_eV": 5.09, "r2scan_rvv10_gap_without_spin_orbit_coupling_eV": 4.07, "spin_orbit_coupling_included": true, "bare_ionisation_energy_eV": 6.34, "bare_electron_affinity_eV": 1.25}, "fit": "2 cells of SrGd₂O₄(001) on 3 of SrTe(100), with [010] along [001], in 66.9 Å² and 148 atoms; the film is strained by −0.4% and −3.2% in the plane and +1.6% along its normal", "values": {"valence_offset_eV": -2.06, "conduction_offset_eV": 0.83, "work_of_separation_J_per_m2": 0.78, "shortest_distance_across_A": 2.5, "interface_dipole_eV": -0.33, "alignment": "straddling (type I), with the lower conduction edge in SrTe and the higher valence edge in SrTe"}, "standard_errors": {}, "definitions": {"valence_offset_eV": "The film's valence edge less the substrate's.", "conduction_offset_eV": "The film's conduction edge less the substrate's.", "work_of_separation_J_per_m2": "The energy to part the interface into two relaxed slabs, with the film still strained.", "shortest_distance_across_A": "The shortest distance between an atom of the substrate and one of the film.", "interface_dipole_eV": "How far joining raises the film's levels against the substrate's, from where a common vacuum level puts them."}, "search": ["the learned potential PET-MAD, with D3's dispersion, relaxed 32 placings, and has a work of separation of 0.84 J/m² for this one", "SrTe ends, before relaxing and in one cell of its face, in SrTe, SrTe at 3.3 Å", "SrGd₂O₄ ends, before relaxing and in one cell of its face, in O, O at 0.4 Å, Sr at 0.8 Å, Gd₂ at 1.3 Å", "the potential has no spin, and was given Y in place of Gd"], "other_endings": [], "bonding": "shortest distance across 2.50 Å (O–Sr, the film's atom first); contacts within 1.17 times their covalent radii and 0.7 Å of both atoms' shortest: O–Sr 6.0 per nm² at 2.50–2.82 Å, Sr–Te 3.0 per nm² at 3.54 Å, Gd–Te 7.5 per nm² at 3.80–3.91 Å", "structure": {"cell_A": [[4.723, 4.723, 0.0], [-9.446, 4.723, 0.0], [0.0, 0.0, 56.0]], "symbols": "Sr Te Sr Te Sr Te Sr Te Sr Te Sr Te Sr Te Sr Te Sr Te Sr Te Sr Te Sr Te Sr Te Sr Te Sr Te Sr Te Sr Te Sr Te O O Sr Gd Gd O O O O Gd Gd Sr O O O O Sr Gd Gd O O O O Gd Gd Sr O O O O Sr Gd Gd O O O O Gd Gd Sr O O O O Sr Gd Gd O O O O Gd Gd Sr O O O O Sr Gd Gd O O O O Gd Gd Sr O O O O Sr Gd Gd O O O O Gd Gd Sr O O O O Sr Gd Gd O O O O Gd Gd Sr O O O O Sr Gd Gd O O O O Gd Gd Sr O O", "substrate_atoms": 36, "positions_from_the_learned_potential_A": [[-2.36, 7.09, 7.21], [-4.72, 4.73, 7.08], [-4.72, 4.73, 10.43], [-2.36, 7.09, 10.47], [-2.36, 7.08, 13.78], [-4.72, 4.72, 13.78], [-4.72, 4.72, 17.11], [-2.36, 7.08, 17.11], [-2.35, 7.06, 20.38], [-4.74, 4.73, 20.45], [-4.92, 4.91, 23.9], [-2.2, 6.92, 23.54], [-7.08, 7.09, 7.21], [-9.44, 4.73, 7.08], [-9.44, 4.73, 10.43], [2.36, 2.37, 10.47], [2.36, 2.36, 13.78], [-9.45, 4.72, 13.78], [0.0, 0.0, 17.11], [2.36, 2.36, 17.11], [-7.08, 7.07, 20.45], [-0.02, 0.02, 20.48], [-4.6, 9.32, 23.82], [2.25, 2.46, 23.84], [-2.36, 2.36, 7.21], [0.0, 4.73, 7.08], [0.01, 4.73, 10.43], [-2.36, 2.37, 10.47], [-2.36, 2.36, 13.78], [0.0, 4.72, 13.78], [0.0, 4.72, 17.11], [-2.36, 2.36, 17.11], [-2.39, 2.38, 20.48], [0.03, 4.69, 20.39], [0.02, 4.69, 23.65], [-2.39, 2.37, 23.99], [2.03, 5.05, 48.92], [-1.37, 6.08, 48.37], [-5.87, 8.23, 48.17], [0.16, 4.55, 47.98], [-5.75, 3.38, 47.76], [-5.75, 5.74, 47.67], [1.69, 3.03, 46.63], [0.96, 6.12, 46.28], [-5.93, 3.56, 45.6], [-5.84, 5.83, 45.19], [2.36, 4.71, 45.21], [-1.08, 5.79, 44.78], [-5.57, 7.92, 44.37], [0.71, 4.0, 43.95], [-2.83, 7.54, 43.15], [0.29, 6.77, 42.69], [-7.03, 7.02, 42.34], [-5.92, 3.54, 41.84], [0.06, 4.61, 41.87], [2.33, 4.76, 41.45], [-5.02, 7.32, 40.75], [-2.02, 6.76, 40.25], [0.08, 4.61, 39.56], [2.34, 4.75, 39.13], [-5.84, 5.82, 39.16], [-0.01, 7.07, 38.66], [2.12, 2.59, 38.32], [-4.21, 6.55, 37.86], [1.69, 5.36, 37.06], [-1.42, 6.14, 36.6], [-5.91, 8.25, 36.26], [0.06, 4.64, 35.76], [-5.92, 3.57, 35.79], [-5.83, 5.79, 35.37], [1.52, 3.22, 34.67], [0.89, 6.14, 34.17], [-5.94, 3.58, 33.47], [-5.84, 5.79, 33.05], [2.35, 4.72, 33.08], [-1.13, 5.84, 32.58], [-5.62, 7.95, 32.23], [0.71, 4.0, 31.78], [-2.75, 7.46, 31.08], [0.33, 6.74, 30.58], [-7.04, 7.03, 30.03], [-5.89, 3.5, 29.8], [0.07, 4.64, 29.84], [2.24, 4.8, 29.19], [-4.82, 7.34, 28.73], [-1.84, 6.55, 28.22], [0.15, 4.57, 26.43], [2.41, 4.67, 26.95], [-5.81, 5.8, 27.24], [-4.73, 2.4, 26.65], [2.1, 2.61, 27.33], [-4.12, 6.27, 26.01], [-0.33, 2.69, 48.92], [-3.73, 3.72, 48.37], [-8.24, 5.86, 48.17], [-2.2, 2.19, 47.98], [-3.39, 5.74, 47.76], [-3.39, 8.1, 47.67], [-0.68, 0.67, 46.63], [-1.4, 3.75, 46.28], [-3.57, 5.92, 45.6], [-3.48, 8.19, 45.19], [-0.0, 2.35, 45.21], [-3.44, 3.43, 44.78], [-7.94, 5.56, 44.37], [-1.65, 1.64, 43.95], [-5.19, 5.18, 43.15], [-2.07, 4.41, 42.69], [-4.67, 9.38, 42.34], [-3.56, 5.9, 41.84], [-2.3, 2.25, 41.87], [-0.03, 2.4, 41.45], [-7.38, 4.96, 40.75], [-4.38, 4.4, 40.25], [-2.28, 2.25, 39.56], [-0.02, 2.39, 39.13], [-3.48, 8.18, 39.16], [-2.37, 4.7, 38.66], [-0.24, 0.23, 38.32], [-6.57, 4.19, 37.86], [-0.67, 3.0, 37.06], [-3.79, 3.77, 36.6], [-8.27, 5.89, 36.26], [-2.3, 2.28, 35.76], [-3.56, 5.93, 35.79], [-3.46, 8.15, 35.37], [-0.84, 0.86, 34.67], [-1.47, 3.78, 34.17], [-3.58, 5.94, 33.47], [-3.48, 8.15, 33.05], [-0.01, 2.36, 33.08], [-3.49, 3.48, 32.58], [-7.98, 5.59, 32.23], [-1.65, 1.64, 31.78], [-5.16, 5.14, 31.03], [-2.03, 4.38, 30.58], [-4.67, 9.38, 30.19], [-3.52, 5.87, 29.8], [-2.32, 2.31, 29.68], [-0.09, 2.47, 29.19], [-7.35, 4.81, 28.73], [-4.28, 4.27, 28.32], [-2.26, 2.25, 27.39], [0.04, 2.31, 26.95], [-3.38, 8.09, 27.06], [-2.4, 4.72, 26.65], [-0.18, 0.17, 26.3], [-6.28, 4.11, 26.02]], "relaxed_positions_A": [[-2.36, 7.09, 7.21], [-4.72, 4.73, 7.08], [-4.72, 4.73, 10.43], [-2.36, 7.09, 10.47], [-2.36, 7.08, 13.78], [-4.72, 4.72, 13.78], [-4.72, 4.72, 17.11], [-2.36, 7.08, 17.11], [-2.36, 7.08, 20.37], [-4.74, 4.74, 20.46], [-4.91, 4.9, 23.93], [-2.22, 6.94, 23.52], [-7.08, 7.09, 7.21], [-9.44, 4.73, 7.08], [-9.44, 4.73, 10.43], [2.36, 2.37, 10.47], [2.36, 2.36, 13.78], [-9.45, 4.72, 13.78], [0.0, 0.0, 17.11], [2.36, 2.36, 17.11], [-7.08, 7.08, 20.46], [-0.03, 0.02, 20.48], [-4.62, 9.34, 23.81], [2.25, 2.47, 23.9], [-2.36, 2.36, 7.21], [0.0, 4.73, 7.08], [0.01, 4.73, 10.43], [-2.36, 2.37, 10.47], [-2.36, 2.36, 13.78], [0.0, 4.72, 13.78], [0.0, 4.72, 17.11], [-2.36, 2.36, 17.11], [-2.4, 2.39, 20.48], [0.02, 4.7, 20.4], [0.01, 4.7, 23.66], [-2.39, 2.38, 24.02], [2.01, 5.07, 49.03], [-1.38, 6.1, 48.49], [-5.89, 8.24, 48.28], [0.15, 4.57, 48.1], [-5.77, 3.4, 47.88], [-5.77, 5.76, 47.78], [1.67, 3.05, 46.75], [0.94, 6.14, 46.4], [-5.95, 3.58, 45.72], [-5.86, 5.85, 45.31], [2.35, 4.73, 45.32], [-1.09, 5.81, 44.9], [-5.59, 7.94, 44.48], [0.7, 4.02, 44.07], [-2.85, 7.56, 43.26], [0.27, 6.79, 42.81], [-7.05, 7.04, 42.46], [-5.93, 3.56, 41.96], [0.05, 4.63, 41.99], [2.31, 4.78, 41.57], [-5.03, 7.34, 40.87], [-2.04, 6.78, 40.37], [0.06, 4.63, 39.67], [2.33, 4.77, 39.25], [-5.86, 5.84, 39.28], [-0.02, 7.09, 38.78], [2.1, 2.61, 38.44], [-4.23, 6.57, 37.98], [1.68, 5.38, 37.18], [-1.44, 6.16, 36.72], [-5.93, 8.27, 36.38], [0.04, 4.66, 35.88], [-5.94, 3.59, 35.91], [-5.84, 5.81, 35.48], [1.5, 3.24, 34.78], [0.87, 6.16, 34.29], [-5.95, 3.6, 33.59], [-5.86, 5.81, 33.17], [2.33, 4.74, 33.19], [-1.14, 5.86, 32.69], [-5.63, 7.97, 32.35], [0.7, 4.02, 31.89], [-2.76, 7.47, 31.19], [0.32, 6.74, 30.73], [-7.04, 7.04, 30.1], [-5.89, 3.5, 29.88], [0.06, 4.65, 29.92], [2.27, 4.8, 29.27], [-4.82, 7.36, 28.79], [-1.79, 6.51, 28.29], [0.15, 4.56, 26.47], [2.41, 4.68, 26.99], [-5.8, 5.8, 27.27], [-4.71, 2.37, 26.7], [2.11, 2.61, 27.44], [-4.07, 6.22, 26.04], [-0.35, 2.71, 49.03], [-3.75, 3.74, 48.49], [-8.25, 5.88, 48.28], [-2.21, 2.21, 48.1], [-3.41, 5.76, 47.88], [-3.4, 8.12, 47.78], [-0.69, 0.68, 46.75], [-1.42, 3.77, 46.4], [-3.58, 5.94, 45.72], [-3.5, 8.21, 45.31], [-0.02, 2.37, 45.32], [-3.45, 3.45, 44.9], [-7.95, 5.58, 44.48], [-1.67, 1.66, 44.07], [-5.21, 5.2, 43.26], [-2.09, 4.43, 42.81], [-4.69, 9.4, 42.46], [-3.57, 5.92, 41.96], [-2.31, 2.27, 41.99], [-0.05, 2.42, 41.57], [-7.39, 4.98, 40.87], [-4.4, 4.42, 40.37], [-2.3, 2.27, 39.67], [-0.03, 2.41, 39.25], [-3.5, 8.2, 39.28], [-2.38, 4.72, 38.78], [-0.26, 0.25, 38.44], [-6.59, 4.2, 37.98], [-0.68, 3.02, 37.18], [-3.8, 3.79, 36.72], [-8.29, 5.9, 36.38], [-2.32, 2.3, 35.88], [-3.58, 5.95, 35.91], [-3.48, 8.17, 35.48], [-0.86, 0.88, 34.78], [-1.49, 3.8, 34.29], [-3.59, 5.96, 33.59], [-3.5, 8.17, 33.17], [-0.03, 2.38, 33.19], [-3.51, 3.5, 32.69], [-7.99, 5.61, 32.35], [-1.67, 1.66, 31.89], [-5.17, 5.16, 31.12], [-2.03, 4.39, 30.73], [-4.67, 9.39, 30.29], [-3.51, 5.88, 29.88], [-2.34, 2.33, 29.76], [-0.08, 2.45, 29.27], [-7.37, 4.81, 28.79], [-4.25, 4.24, 28.38], [-2.26, 2.25, 27.46], [0.04, 2.3, 26.99], [-3.37, 8.08, 27.08], [-2.38, 4.7, 26.7], [-0.16, 0.15, 26.28], [-6.23, 4.06, 26.04]], "largest_force_eV_per_A": 0.063}, "run_times": ["structure search with the learned potential PET-MAD and D3 (148 atoms): 218 s on 16 vCPUs (AMD EPYC).", "r²SCAN+rVV10 potentials and edges of a bulk crystal in our DFT code (2 atoms): 7 s on 16 vCPUs (AMD EPYC).", "HSE06 band edges of a bulk crystal in our DFT code (2 atoms): 7 s on 16 vCPUs (AMD EPYC).", "r²SCAN+rVV10 potentials and edges of a bulk crystal in our DFT code (28 atoms): 7 s on 16 vCPUs (AMD EPYC).", "HSE06 band edges of a bulk crystal in our DFT code (28 atoms): 85 s on 60 vCPUs (AMD EPYC).", "r²SCAN+rVV10 relaxation of a slab in our DFT code, 3 runs (112 to 148 atoms): 614 to 10,243 s each on 16 vCPUs (AMD EPYC, Intel Xeon).", "r²SCAN+rVV10 single point of a slab in our DFT code, 2 runs (112 to 148 atoms): 115 to 3,597 s each on 16 vCPUs (AMD EPYC, Intel Xeon).", "r²SCAN+rVV10 relaxation of a slab in our DFT code (36 atoms): 43 s on 16 vCPUs (AMD EPYC).", "r²SCAN+rVV10 single point of a slab in our DFT code (36 atoms): 22 s on 16 vCPUs (AMD EPYC)."]}